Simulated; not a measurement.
{"formula": "Y3Ir2In4", "space_group": "P-6", "property": "Bader charges", "method": {"name": "r²SCAN, with Bader's analysis of the density", "program": "our DFT code", "known_error": "In our tests on over 100 crystals, our DFT code's and VASP's mean charges of an element differed by 0.01 e in the median, and by about 0.3 e at most, in perchlorates, where our DFT code's match a calculation with all the electrons."}, "notes": ["Sites are numbered by element in the order of the structure's list, and are given only where an element's atoms differ by 0.05 e or more.", "A Bader charge is not an oxidation state: in a salt it's usually smaller, and in an alloy it also counts how the atoms share the space.", "Our own script averages the atoms' charges, and gives any maximum of the density on a bond between two like atoms of a non-metal or metalloid to those atoms.", "Electrons between the atoms, as in an electride, count as an atom's unless the density has a maximum there.", "The values leave out spin–orbit coupling."], "values": {"mean_charges_e": {"Y": 1.65, "Ir": -1.91, "In": -0.29}, "charges_of_unlike_sites_e": {"Ir1": -1.65, "Ir2": -2.16, "In1": -1.1, "In2": -0.01}, "mean_basin_volumes_Å3": {"Y": 16.0, "Ir": 27.8, "In": 24.8}}, "structure": {"cell": {"a": 7.765, "c": 3.887}, "sites": [["Y", "3j", 0.0321, 0.4133, 0], ["Ir", "1a", 0, 0, 0], ["Ir", "1d", "1/3", "2/3", 0.5], ["In", "1f", "2/3", "1/3", 0.5], ["In", "3k", 0.0019, 0.7471, 0.5]], "relaxed_in": "r²SCAN", "starting_structure": "a guess, made by putting other elements into another crystal's structure, and relaxing or resizing it with learned potentials"}, "ground_state": {"method": "r²SCAN", "program": "our DFT code", "energy_above_hull_meV_per_atom": 0, "magnetic_order": "none"}, "run_times": {"this_property": ["Our DFT code, r²SCAN single point with Bader charges (9 atoms, 637 k-points): 39 s on 4 vCPUs (AMD EPYC)."]}}